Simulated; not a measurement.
{"formula": "Pt3RhTe8", "space_group": "C2/m", "property": "Bader charges", "method": {"name": "r²SCAN+rVV10, with Bader's analysis of the density", "program": "our DFT code", "known_error": "In our tests on over 100 crystals, our DFT code's and VASP's mean charges of an element differed by 0.01 e in the median, and by about 0.3 e at most, in perchlorates, where our DFT code's match a calculation with all the electrons."}, "notes": ["Sites are numbered by element in the order of the structure's list, and are given only where an element's atoms differ by 0.05 e or more.", "A Bader charge is not an oxidation state: in a salt it's usually smaller, and in an alloy it also counts how the atoms share the space.", "Our own script averages the atoms' charges, and gives any maximum of the density on a bond between two like atoms of a non-metal or metalloid to those atoms.", "Electrons between the atoms, as in an electride, count as an atom's unless the density has a maximum there.", "The values leave out spin–orbit coupling."], "values": {"mean_charges_e": {"Pt": -0.45, "Rh": -0.2, "Te": 0.19}, "charges_of_unlike_sites_e": {"Te1": 0.18, "Te2": 0.25, "Te3": 0.17}, "mean_basin_volumes_Å3": {"Pt": 21.0, "Rh": 17.9, "Te": 27.1}}, "structure": {"cell": {"a": 10.612, "b": 8.046, "c": 8.759, "beta": 127.3}, "sites": [["Pt", "2a", 0, 0, 0], ["Pt", "4f", 0.25, 0.25, 0.5], ["Rh", "2b", 0, 0.5, 0], ["Te", "4i", 0.2086, 0, 0.6715], ["Te", "4i", 0.2932, 0, 0.3334], ["Te", "8j", 0.0451, 0.2538, 0.836]], "relaxed_in": "r²SCAN+rVV10", "starting_structure": "a guess, made by putting other elements into another crystal's structure, and relaxing or resizing it with learned potentials"}, "ground_state": {"method": "r²SCAN+rVV10", "program": "our DFT code", "energy_above_hull_meV_per_atom": 0, "magnetic_order": "none"}, "run_times": {"this_property": ["Our DFT code, r²SCAN+rVV10 single point with Bader charges (12 atoms, 288 k-points): 23 s on 16 vCPUs (AMD EPYC)."]}}